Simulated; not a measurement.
{"formula": "Y5As2O10Cl", "space_group": "C2/m", "property": "orbital make-up of the electronic states", "method": {"name": "r²SCAN, with Löwdin's projections of the states", "program": "our DFT code", "known_error": "In our tests on 61 crystals, our DFT code and VASP agreed within 0.05 eV on a centre and 1 point on a share nine times in ten, but another choice of orbitals often changes a share by 10 to 60% of itself, and typically moves a centre by 0.1 eV, or by 0.3 for an early metal's d and 0.7 for a metal's p."}, "notes": ["Our DFT code projects the states on free atoms' orbitals, made orthogonal by Löwdin's method, and our own script averages over energy, so counts and shares are approximate.", "A shell's centre is the mean energy of the middle 80% of its filled states, over all its element's atoms, and its marks are the means around their 10% and 90% points. Its count includes its share of the bonds, so a formally empty shell has one too.", "What a shell has below the lowest energy that is counted, as in the 2s bands of N, O and F, is left out, so its count can be short.", "Energies are from the valence-band top, and states are counted down to −12 eV, or −17 for As 4s. A shell may have gaps between its marks, so its centre is a mean and needn't be a level. Weight in a distant band can pull a mark far out, and the centre too.", "The shares of the highest filled and the lowest empty state are means over any states that are degenerate with them. Those within 0.3 eV can differ, since a flatter band nearby can outweigh that state.", "The rest of the states lies in shells that aren't named, such as most elements' outer s, or in no orbital, as between the atoms. Most metals' empty p shells aren't projected on, so their neighbours' counts and shares take in part of that weight.", "The d shell of Y is wide enough to take in part of the neighbours' states, so its weight in the filled states can be too high.", "The remaining notes are on the crystal's structure and ground state.", "The gap in r²SCAN is typically 20 to 30% too narrow, by our tests."], "values": {"filled_shells": {"Y 4d": {"electrons_per_atom": 1.2, "centre_eV": -3.1, "lower_mark_eV": -5.1, "upper_mark_eV": -1.6}, "As 4s": {"electrons_per_atom": 1.3, "centre_eV": -6.9, "lower_mark_eV": -9.6, "upper_mark_eV": -0.2}, "As 4p": {"electrons_per_atom": 1.7, "centre_eV": -4.14, "lower_mark_eV": -5.6, "upper_mark_eV": -0.4}, "O 2p": {"electrons_per_atom": 4.9, "centre_eV": -2.79, "lower_mark_eV": -5.3, "upper_mark_eV": -1.2}, "Cl 3p": {"electrons_per_atom": 5.5, "centre_eV": -2.24, "lower_mark_eV": -3.7, "upper_mark_eV": -0.8}}, "shares_within_0.3_eV_of_the_valence_band_top_percent": {"O 2p": 39, "Cl 3p": 20, "As 4s": 18, "As 4p": 16, "Y 4d": 4, "the rest": 3}, "shares_within_0.3_eV_of_the_conduction_band_bottom_percent": {"As 4p": 47, "O 2p": 22, "Y 4d": 18, "As 4s": 1, "the rest": 13}, "shares_of_the_highest_filled_state_percent": {"O 2p": 34, "As 4s": 22, "Cl 3p": 20, "As 4p": 17, "Y 4d": 5, "the rest": 3}, "shares_of_the_lowest_empty_state_percent": {"As 4p": 49, "O 2p": 22, "Y 4d": 14, "the rest": 15}}, "structure": {"cell": {"a": 11.945, "b": 5.522, "c": 8.693, "beta": 115.13}, "sites": [["Y", "2a", 0, 0, 0], ["Y", "4i", 0.257, 0, 0.8793], ["Y", "4i", 0.4987, 0, 0.2907], ["As", "4i", 0.2143, 0, 0.3947], ["O", "4i", 0.3657, 0, 0.4094], ["O", "8j", 0.1198, 0.2524, 0.9115], ["O", "8j", 0.1415, 0.2379, 0.2424], ["Cl", "2c", 0, 0, 0.5]], "relaxed_in": "r²SCAN", "starting_structure": "a guess, made by putting other elements into another crystal's structure, and relaxing or resizing it with learned potentials"}, "ground_state": {"method": "r²SCAN", "program": "our DFT code", "energy_above_hull_meV_per_atom": 0, "magnetic_order": "none"}, "run_times": {"this_property": ["Our DFT code, r²SCAN single point with density of states (18 atoms, 6×6×6 k-mesh, 12×12×12 k-mesh for the density of states): 89 s on 16 vCPUs (Intel Xeon)."]}}